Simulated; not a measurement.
{"material": "I4₁/amd LuVO₄(110) on P4₁2₁2 TeO₂(101)", "family": "junctions of semiconductors and insulators", "design": {"substrate": "TeO2", "film": "LuVO4", "fit": 1}, "method": "One abrupt interface between two stoichiometric slabs in vacuum, at 0 K, with the film strained to the substrate. Indices are on the axes of each space group's standard setting. Each crystal was relaxed beforehand in r²SCAN+rVV10 in VASP. The learned potential PET-MAD ranked its faces and endings, and with D3 chose the arrangement, and but for magnetic metals and some other magnets set the film's thinning and inner displacements and each slab's far face, which DFT holds as they are. r²SCAN+rVV10 in our DFT code (PAW, 480 eV, dipole correction) relaxed up to 6 Å on each side of the interface, and the same atoms of each slab alone, for up to three pairs of endings. The values are those of the pair with the highest work of separation less the cost of its two cuts, which is the potential's less what the bare slabs gain in DFT. Band edges are those of the unstrained bulk crystals in HSE06, plus any spin–orbit shift from r²SCAN in VASP, lined up by the atoms' potentials in each slab's middle, and followed to the interface along any field there.", "check_against_measurements": {"summary": "The valence offsets were compared with published measurements on 103 pairs, whatever face was measured, and the conduction offsets on 40, many of them derived from measured gaps. They were 0.91 and 0.93 eV off (root mean square). Half of the valence offsets were within 0.38 eV, but 19 missed by over 1 eV, and the worst by 3.9 eV. Sorted afterwards, those with a face that is said to be made neutral by a partly filled plane, or with a warning of a field, did no better than predicting no change, and those with a gap of over 6 eV were about 1.2 eV off. The work and the dipole are unchecked. About a fifth of the library was added after this comparison: most of its magnets, ordered alloys and semimetals, every crystal of over 24 atoms, and those with Pr, Nd or a noble gas.", "properties": {"valence offset": {"bar": "missed, with a mean error in a change of 0.92 eV, against a bar of 0.35 and 1.76 for predicting no change", "least_change_taken_as_resolved": "0.95 eV"}, "conduction offset": {"bar": "missed, with a mean error in a change of 0.70 eV, against a bar of 0.35 and 1.42 for predicting no change", "least_change_taken_as_resolved": "0.95 eV"}}}, "known_limit": "Where our DFT code holds a lanthanide's 4f shell in the core, it uses pslibrary's PAW files with an added f projector. That projector was set by agreement with VASP, so a repeat in VASP isn't wholly independent.", "warnings": ["The 4f electrons of Lu are held in the core, as for a trivalent atom, by pslibrary's PAW files with an added f projector that was set by agreement with VASP.", "Nothing tests how far the two crystals would react in time, or whether this interface could be grown. Other faces, endings or oxygen contents can give very different values."], "caution": "Some of these results are doubtful; see the notes after them.", "substrate": {"formula": "TeO2", "space_group": "P4_12_12", "lattice_lengths_A": [4.776, 4.776, 7.6], "face": "(101)", "cells_in_the_ending": 1, "outer_planes_before_relaxing": "TeO₂, TeO at 0.9 Å, O at 1.2 Å, TeO at 1.7 Å", "on_the_relaxed_bare_face": "each element's outermost atom lies at a depth of 0.0 Å for O and 0.1 Å for Te", "hse06_gap_eV": 4.13, "r2scan_rvv10_gap_without_spin_orbit_coupling_eV": 3.46, "spin_orbit_coupling_included": true, "bare_ionisation_energy_eV": 7.07, "bare_electron_affinity_eV": 2.94}, "film": {"formula": "LuVO4", "space_group": "I4_1/amd", "lattice_lengths_A": [6.945, 6.945, 6.195], "face": "(110)", "cells_in_the_ending": 1, "outer_planes_before_relaxing": "O₂, LuV at 0.9 Å, O₂ at 1.9 Å, O₂ at 2.5 Å", "on_the_relaxed_bare_face": "each element's outermost atom lies at a depth of 0.0 Å for O, 0.9 Å for V and 1.1 Å for Lu", "note": "The lattice lengths are the unstrained crystal's, and the bare levels the strained film's.", "hse06_gap_eV": 4.42, "r2scan_rvv10_gap_without_spin_orbit_coupling_eV": 3.26, "spin_orbit_coupling_included": true, "bare_ionisation_energy_eV": 8.96, "bare_electron_affinity_eV": 4.54}, "fit": "3 cells of LuVO₄(110) on 2 of TeO₂(101), with [1-10] along [010], in 85.7 Å² and 264 atoms; the film is strained by −2.8% and −3.4% in the plane and +3.8% along its normal", "values": {"valence_offset_eV": -1.41, "conduction_offset_eV": -1.12, "work_of_separation_J_per_m2": 0.44, "shortest_distance_across_A": 2.17, "interface_dipole_eV": 0.48, "alignment": "staggered (type II), with the lower conduction edge in LuVO₄ and the higher valence edge in TeO₂"}, "standard_errors": {}, "definitions": {"valence_offset_eV": "The film's valence edge less the substrate's.", "conduction_offset_eV": "The film's conduction edge less the substrate's.", "work_of_separation_J_per_m2": "The energy to part the interface into two relaxed slabs, with the film still strained.", "shortest_distance_across_A": "The shortest distance between an atom of the substrate and one of the film.", "interface_dipole_eV": "How far joining raises the film's levels against the substrate's, from where a common vacuum level puts them."}, "search": ["the learned potential PET-MAD, with D3's dispersion, relaxed 32 placings, and has a work of separation of 0.44 J/m² for this one", "TeO₂ ends, before relaxing and in one cell of its face, in TeO₂, TeO at 0.9 Å, O at 1.2 Å, TeO at 1.7 Å", "LuVO₄ ends, before relaxing and in one cell of its face, in O₂, LuV at 0.9 Å, O₂ at 1.9 Å, O₂ at 2.5 Å"], "other_endings": [], "bonding": "shortest distance across 2.17 Å (Lu–O, the film's atom first); contacts within 1.17 times their covalent radii and 0.7 Å of both atoms' shortest: Lu–O 2.3 per nm² at 2.17–2.30 Å", "structure": {"cell_A": [[-9.552, 0.0, 0.0], [-4.776, -8.976, 0.0], [0.0, 0.0, 53.76]], "symbols": "Te O O O Te O O Te O O O Te Te O O O Te O O Te O O O Te Te O O O Te O O Te O O O Te Te O O O Te O O Te O O O Te Te O O O Te O O Te O O O Te Te O O O Te O O Te O O O Te Te O O O Te O O Te O O O Te Te O O O Te O O Te O O O Te Te O O O Te O O Te O O O Te Te O O O Te O O Te O O O Te O O Lu V O O O O Lu V O O O O Lu V O O O O Lu V O O O O Lu V O O O O Lu V O O O O Lu V O O O O Lu V O O O O Lu V O O O O Lu V O O O O Lu V O O O O Lu V O O O O Lu V O O O O Lu V O O O O Lu V O O O O Lu V O O O O Lu V O O O O Lu V O O O O Lu V O O O O Lu V O O O O Lu V O O O O Lu V O O O O Lu V O O O O Lu V O O", "substrate_atoms": 120, "positions_from_the_learned_potential_A": [[-4.82, -1.51, 6.77], [-8.83, -3.56, 6.91], [-5.68, -8.74, 6.67], [-5.52, -6.0, 7.17], [-6.88, -7.28, 7.5], [-6.18, -2.27, 7.85], [-8.52, -0.83, 8.25], [-9.38, -4.58, 8.39], [-7.99, -5.85, 8.65], [-7.93, -3.4, 9.54], [-6.44, -7.93, 9.23], [-7.28, -1.66, 9.53], [-4.87, -7.58, 10.68], [-8.89, -1.23, 10.84], [-5.42, -5.79, 10.89], [-5.92, -3.18, 11.4], [-7.05, -4.69, 11.7], [-6.01, -8.47, 11.9], [-8.4, -7.12, 12.32], [-9.44, -1.92, 12.52], [-8.32, -3.41, 12.81], [-7.82, -0.84, 13.34], [-6.51, -5.28, 13.4], [-7.27, -8.02, 13.54], [-4.88, -5.02, 14.73], [-8.9, -7.76, 14.87], [-5.43, -3.23, 14.93], [-5.93, -0.66, 15.46], [-7.05, -2.14, 15.74], [-6.01, -5.93, 15.95], [-8.4, -4.58, 16.37], [-9.44, -8.36, 16.57], [-8.32, -0.87, 16.86], [-7.82, -7.27, 17.38], [-6.51, -2.74, 17.44], [-7.27, -5.48, 17.58], [-4.88, -2.48, 18.78], [-8.9, -5.22, 18.91], [-5.43, -0.69, 18.98], [-5.93, -7.09, 19.5], [-7.05, -8.58, 19.79], [-6.01, -3.39, 19.99], [-8.4, -2.03, 20.41], [-9.4, -5.79, 20.65], [-8.37, -7.35, 20.93], [-7.66, -4.86, 21.29], [-6.54, -0.33, 21.46], [-7.34, -3.01, 21.63], [-4.84, -8.77, 22.86], [-9.16, -3.24, 22.72], [-5.59, -7.08, 23.01], [-4.94, -4.58, 23.9], [-6.49, -5.5, 24.56], [-5.79, -0.73, 24.1], [-8.42, -8.1, 24.08], [-9.18, -3.22, 24.63], [-7.37, -3.8, 25.08], [-8.2, -1.5, 24.23], [-5.84, -5.83, 26.26], [-7.19, -0.23, 25.32], [-9.59, -1.51, 6.77], [-4.05, -3.56, 6.91], [-10.46, -8.74, 6.67], [-10.3, -6.0, 7.17], [-11.65, -7.28, 7.5], [-1.4, -2.27, 7.85], [-3.74, -0.83, 8.25], [-4.61, -4.58, 8.39], [-3.21, -5.85, 8.65], [-3.16, -3.4, 9.54], [-11.22, -7.93, 9.23], [-2.5, -1.66, 9.53], [-9.64, -7.58, 10.68], [-4.12, -1.23, 10.84], [-10.2, -5.79, 10.89], [-10.7, -3.18, 11.4], [-11.83, -4.69, 11.7], [-10.78, -8.47, 11.9], [-13.17, -7.12, 12.32], [-4.67, -1.92, 12.52], [-3.54, -3.41, 12.81], [-3.04, -0.84, 13.34], [-11.28, -5.28, 13.4], [-12.05, -8.02, 13.54], [-9.66, -5.02, 14.73], [-13.67, -7.76, 14.87], [-10.21, -3.23, 14.93], [-1.16, -0.66, 15.46], [-2.28, -2.14, 15.74], [-10.78, -5.93, 15.95], [-3.62, -4.58, 16.37], [-4.67, -8.36, 16.57], [-3.54, -0.87, 16.86], [-12.6, -7.27, 17.38], [-1.73, -2.74, 17.44], [-12.05, -5.48, 17.58], [-9.66, -2.48, 18.78], [-4.12, -5.22, 18.91], [-0.66, -0.69, 18.98], [-10.71, -7.09, 19.5], [-11.83, -8.58, 19.79], [-10.78, -3.39, 19.99], [-3.62, -2.03, 20.41], [-4.64, -5.79, 20.66], [-13.09, -7.31, 20.95], [-3.06, -4.67, 21.52], [-1.73, -0.25, 21.48], [-2.45, -2.88, 21.63], [-9.55, -8.88, 22.65], [-3.96, -2.24, 23.01], [-10.51, -7.18, 22.76], [-9.49, -5.28, 24.4], [-11.19, -6.09, 24.24], [-1.24, -0.7, 24.16], [-13.1, -7.98, 24.37], [-4.0, -3.04, 24.76], [-2.29, -3.71, 24.56], [-3.15, -1.01, 26.24], [-10.93, -7.38, 25.64], [-7.1, -8.53, 25.4], [-6.19, -0.15, 47.09], [-2.9, -0.63, 47.09], [-6.94, -1.89, 45.96], [-2.16, -1.89, 46.24], [-12.73, -8.88, 45.26], [-1.15, -0.88, 45.25], [-8.37, -2.32, 44.4], [-5.51, -7.44, 44.4], [-9.33, -0.39, 43.55], [-9.33, -3.39, 43.49], [-10.25, -2.32, 42.56], [-13.18, -7.44, 42.56], [-6.03, -8.94, 41.88], [-7.85, -0.83, 41.88], [-2.16, -1.89, 40.94], [-6.94, -1.89, 40.93], [-7.9, -8.9, 39.98], [-5.97, -0.86, 39.99], [-13.14, -8.34, 39.33], [-10.29, -1.42, 39.33], [-9.33, -3.39, 38.38], [-9.33, -0.39, 38.39], [-5.47, -8.34, 37.42], [-8.41, -1.43, 37.42], [-10.8, -8.91, 36.8], [-3.08, -0.86, 36.8], [-6.94, -1.89, 35.84], [-2.16, -1.89, 35.83], [-12.68, -8.9, 34.88], [-1.2, -0.86, 34.89], [-8.36, -2.36, 34.23], [-5.51, -7.4, 34.23], [-9.33, -0.39, 33.28], [-9.33, -3.39, 33.29], [-10.25, -2.32, 32.36], [-13.2, -7.43, 32.32], [-6.06, -8.92, 31.71], [-7.87, -0.81, 31.57], [-2.2, -1.9, 30.76], [-6.88, -1.86, 30.71], [-7.84, -8.93, 29.78], [-5.91, -0.81, 29.81], [-13.0, -8.34, 28.77], [-10.16, -1.41, 29.28], [-9.33, -3.42, 28.4], [-9.37, -0.46, 28.12], [-5.59, -8.34, 27.33], [-8.8, -1.73, 27.12], [-6.19, -6.14, 47.09], [-12.46, -6.62, 47.09], [-6.94, -7.87, 45.96], [-11.71, -7.87, 46.24], [-7.96, -5.89, 45.26], [-10.7, -6.86, 45.25], [-8.37, -8.3, 44.4], [-10.28, -4.45, 44.4], [-9.33, -6.38, 43.55], [-4.55, -0.39, 43.49], [-10.25, -8.31, 42.56], [-8.41, -4.45, 42.56], [-10.8, -5.94, 41.88], [-7.85, -6.81, 41.88], [-11.71, -7.87, 40.94], [-6.94, -7.87, 40.93], [-12.68, -5.91, 39.98], [-5.97, -6.84, 39.99], [-8.36, -5.35, 39.33], [-10.29, -7.4, 39.33], [-4.55, -0.39, 38.38], [-9.33, -6.38, 38.39], [-10.25, -5.35, 37.42], [-8.41, -7.41, 37.42], [-6.02, -5.91, 36.8], [-12.63, -6.85, 36.8], [-6.94, -7.87, 35.84], [-11.71, -7.87, 35.83], [-7.9, -5.91, 34.88], [-10.75, -6.84, 34.89], [-8.36, -8.34, 34.23], [-10.29, -4.41, 34.23], [-9.33, -6.38, 33.28], [-4.55, -0.39, 33.29], [-10.24, -8.32, 32.32], [-8.43, -4.45, 32.32], [-10.82, -5.97, 31.59], [-7.87, -6.8, 31.62], [-11.7, -7.87, 30.61], [-6.92, -7.87, 30.72], [-12.69, -5.95, 29.71], [-5.93, -6.83, 29.81], [-8.37, -5.39, 29.04], [-10.3, -7.41, 28.86], [-4.4, -0.4, 28.14], [-9.31, -6.34, 27.96], [-10.06, -5.05, 27.16], [-8.39, -7.49, 27.11], [-10.97, -3.14, 47.09], [-7.68, -3.62, 47.09], [-11.72, -4.88, 45.96], [-6.94, -4.88, 46.24], [-3.18, -2.9, 45.26], [-5.93, -3.87, 45.25], [-3.59, -5.31, 44.4], [-5.51, -1.46, 44.4], [-4.55, -3.38, 43.55], [-4.55, -6.38, 43.49], [-5.47, -5.32, 42.56], [-3.63, -1.46, 42.56], [-6.03, -2.95, 41.88], [-3.07, -3.82, 41.88], [-6.94, -4.88, 40.94], [-11.71, -4.88, 40.93], [-7.9, -2.91, 39.98], [-10.75, -3.85, 39.99], [-3.59, -2.36, 39.33], [-5.51, -4.41, 39.33], [-4.55, -6.38, 38.38], [-4.55, -3.39, 38.39], [-5.47, -2.36, 37.42], [-3.64, -4.42, 37.42], [-10.8, -2.92, 36.8], [-7.86, -3.85, 36.8], [-11.71, -4.88, 35.84], [-6.94, -4.88, 35.83], [-3.12, -2.91, 34.88], [-5.97, -3.85, 34.89], [-3.59, -5.35, 34.23], [-5.51, -1.42, 34.23], [-4.55, -3.39, 33.28], [-4.55, -6.38, 33.29], [-5.48, -5.31, 32.36], [-3.64, -1.48, 32.36], [-6.01, -2.93, 31.68], [-3.14, -3.86, 31.65], [-6.91, -4.89, 30.72], [-11.78, -4.92, 30.69], [-7.77, -2.97, 29.77], [-10.83, -3.8, 29.84], [-3.55, -2.33, 29.04], [-5.51, -4.45, 29.04], [-4.69, -6.33, 28.06], [-4.57, -3.35, 28.11], [-5.45, -2.17, 27.27], [-3.71, -4.43, 27.14]], "relaxed_positions_A": [[-4.82, -1.51, 6.77], [-8.83, -3.56, 6.91], [-5.68, -8.74, 6.67], [-5.52, -6.0, 7.17], [-6.88, -7.28, 7.5], [-6.18, -2.27, 7.85], [-8.52, -0.83, 8.25], [-9.38, -4.58, 8.39], [-7.99, -5.85, 8.65], [-7.93, -3.4, 9.54], [-6.44, -7.93, 9.23], [-7.28, -1.66, 9.53], [-4.87, -7.58, 10.68], [-8.89, -1.23, 10.84], [-5.42, -5.79, 10.89], [-5.92, -3.18, 11.4], [-7.05, -4.69, 11.7], [-6.01, -8.47, 11.9], [-8.4, -7.12, 12.32], [-9.44, -1.92, 12.52], [-8.32, -3.41, 12.81], [-7.82, -0.84, 13.34], [-6.51, -5.28, 13.4], [-7.27, -8.02, 13.54], [-4.88, -5.02, 14.73], [-8.9, -7.76, 14.87], [-5.43, -3.23, 14.93], [-5.93, -0.66, 15.46], [-7.05, -2.14, 15.74], [-6.01, -5.93, 15.95], [-8.4, -4.58, 16.37], [-9.44, -8.36, 16.57], [-8.32, -0.87, 16.86], [-7.82, -7.27, 17.38], [-6.51, -2.74, 17.44], [-7.27, -5.48, 17.58], [-4.88, -2.48, 18.78], [-8.9, -5.22, 18.91], [-5.43, -0.69, 18.98], [-5.93, -7.09, 19.5], [-7.05, -8.58, 19.79], [-6.01, -3.39, 19.99], [-8.4, -2.03, 20.41], [-9.4, -5.8, 20.63], [-8.37, -7.36, 20.92], [-7.66, -4.86, 21.29], [-6.53, -0.33, 21.46], [-7.34, -3.02, 21.6], [-4.87, -8.77, 22.87], [-9.17, -3.26, 22.72], [-5.59, -7.09, 23.05], [-5.04, -4.56, 23.89], [-6.53, -5.53, 24.61], [-5.82, -0.77, 24.05], [-8.44, -8.19, 24.11], [-9.21, -3.25, 24.61], [-7.43, -3.86, 25.16], [-8.19, -1.57, 24.27], [-5.81, -5.78, 26.28], [-7.18, -0.28, 25.3], [-9.59, -1.51, 6.77], [-4.05, -3.56, 6.91], [-10.46, -8.74, 6.67], [-10.3, -6.0, 7.17], [-11.65, -7.28, 7.5], [-1.4, -2.27, 7.85], [-3.74, -0.83, 8.25], [-4.61, -4.58, 8.39], [-3.21, -5.85, 8.65], [-3.16, -3.4, 9.54], [-11.22, -7.93, 9.23], [-2.5, -1.66, 9.53], [-9.64, -7.58, 10.68], [-4.12, -1.23, 10.84], [-10.2, -5.79, 10.89], [-10.7, -3.18, 11.4], [-11.83, -4.69, 11.7], [-10.78, -8.47, 11.9], [-13.17, -7.12, 12.32], [-4.67, -1.92, 12.52], [-3.54, -3.41, 12.81], [-3.04, -0.84, 13.34], [-11.28, -5.28, 13.4], [-12.05, -8.02, 13.54], [-9.66, -5.02, 14.73], [-13.67, -7.76, 14.87], [-10.21, -3.23, 14.93], [-1.16, -0.66, 15.46], [-2.28, -2.14, 15.74], [-10.78, -5.93, 15.95], [-3.62, -4.58, 16.37], [-4.67, -8.36, 16.57], [-3.54, -0.87, 16.86], [-12.6, -7.27, 17.38], [-1.73, -2.74, 17.44], [-12.05, -5.48, 17.58], [-9.66, -2.48, 18.78], [-4.12, -5.22, 18.91], [-0.66, -0.69, 18.98], [-10.71, -7.09, 19.5], [-11.83, -8.58, 19.79], [-10.78, -3.39, 19.99], [-3.62, -2.03, 20.41], [-4.65, -5.8, 20.65], [-13.1, -7.32, 20.95], [-3.06, -4.68, 21.51], [-1.73, -0.23, 21.49], [-2.44, -2.9, 21.6], [-9.56, -8.92, 22.63], [-3.99, -2.27, 23.0], [-10.5, -7.22, 22.76], [-9.53, -5.31, 24.39], [-11.21, -6.14, 24.22], [-1.25, -0.7, 24.19], [-13.13, -8.05, 24.41], [-4.03, -3.07, 24.72], [-2.34, -3.76, 24.55], [-3.11, -0.97, 26.32], [-10.94, -7.4, 25.62], [-7.11, -8.54, 25.4], [-6.2, -0.14, 47.02], [-2.91, -0.62, 47.03], [-6.95, -1.88, 45.89], [-2.17, -1.88, 46.17], [-12.74, -8.87, 45.19], [-1.16, -0.87, 45.19], [-8.38, -2.31, 44.33], [-5.51, -7.43, 44.33], [-9.33, -0.38, 43.48], [-9.33, -3.38, 43.42], [-10.25, -2.31, 42.5], [-13.19, -7.43, 42.5], [-6.03, -8.93, 41.81], [-7.86, -0.82, 41.81], [-2.17, -1.88, 40.87], [-6.94, -1.88, 40.86], [-7.91, -8.89, 39.92], [-5.98, -0.85, 39.92], [-13.14, -8.33, 39.27], [-10.3, -1.41, 39.27], [-9.33, -3.38, 38.31], [-9.33, -0.39, 38.33], [-5.48, -8.33, 37.36], [-8.42, -1.42, 37.35], [-10.8, -8.9, 36.73], [-3.09, -0.85, 36.74], [-6.94, -1.88, 35.78], [-2.17, -1.88, 35.76], [-12.68, -8.89, 34.82], [-1.2, -0.85, 34.82], [-8.37, -2.35, 34.17], [-5.52, -7.39, 34.17], [-9.33, -0.38, 33.21], [-9.33, -3.38, 33.23], [-10.24, -2.29, 32.3], [-13.21, -7.44, 32.26], [-6.06, -8.92, 31.68], [-7.86, -0.79, 31.57], [-2.2, -1.89, 30.72], [-6.89, -1.85, 30.68], [-7.85, -8.93, 29.77], [-5.93, -0.79, 29.78], [-13.01, -8.33, 28.84], [-10.2, -1.41, 29.25], [-9.34, -3.4, 28.39], [-9.35, -0.44, 28.13], [-5.52, -8.29, 27.29], [-8.75, -1.71, 27.15], [-6.2, -6.13, 47.02], [-12.46, -6.61, 47.03], [-6.95, -7.86, 45.89], [-11.72, -7.86, 46.17], [-7.96, -5.88, 45.19], [-10.71, -6.85, 45.19], [-8.38, -8.29, 44.33], [-10.29, -4.44, 44.33], [-9.33, -6.37, 43.48], [-4.56, -0.38, 43.42], [-10.25, -8.3, 42.5], [-8.42, -4.44, 42.5], [-10.81, -5.94, 41.81], [-7.86, -6.8, 41.81], [-11.72, -7.87, 40.87], [-6.94, -7.86, 40.86], [-12.68, -5.9, 39.92], [-5.98, -6.84, 39.92], [-8.37, -5.34, 39.27], [-10.3, -7.39, 39.27], [-4.56, -0.38, 38.31], [-9.33, -6.37, 38.33], [-10.25, -5.34, 37.36], [-8.42, -7.4, 37.35], [-6.03, -5.91, 36.73], [-12.64, -6.84, 36.74], [-6.94, -7.87, 35.78], [-11.72, -7.86, 35.76], [-7.91, -5.9, 34.82], [-10.76, -6.84, 34.82], [-8.37, -8.33, 34.17], [-10.3, -4.4, 34.17], [-9.33, -6.37, 33.21], [-4.56, -0.39, 33.23], [-10.23, -8.29, 32.27], [-8.45, -4.46, 32.27], [-10.83, -5.97, 31.58], [-7.86, -6.79, 31.61], [-11.7, -7.86, 30.59], [-6.93, -7.86, 30.7], [-12.69, -5.95, 29.7], [-5.96, -6.81, 29.78], [-8.4, -5.36, 29.07], [-10.31, -7.42, 28.88], [-4.4, -0.39, 28.14], [-9.33, -6.32, 27.98], [-10.06, -5.02, 27.17], [-8.4, -7.47, 27.13], [-10.97, -3.13, 47.02], [-7.69, -3.62, 47.03], [-11.72, -4.87, 45.89], [-6.94, -4.87, 46.17], [-3.19, -2.89, 45.19], [-5.93, -3.86, 45.19], [-3.6, -5.3, 44.33], [-5.51, -1.45, 44.33], [-4.56, -3.38, 43.48], [-4.56, -6.37, 43.42], [-5.48, -5.31, 42.5], [-3.64, -1.45, 42.5], [-6.03, -2.94, 41.81], [-3.08, -3.81, 41.81], [-6.94, -4.87, 40.87], [-11.72, -4.87, 40.86], [-7.91, -2.91, 39.92], [-10.76, -3.84, 39.92], [-3.59, -2.35, 39.27], [-5.52, -4.4, 39.27], [-4.56, -6.37, 38.31], [-4.56, -3.38, 38.33], [-5.48, -2.35, 37.36], [-3.64, -4.41, 37.35], [-10.8, -2.91, 36.73], [-7.86, -3.85, 36.74], [-11.72, -4.87, 35.78], [-6.94, -4.87, 35.76], [-3.13, -2.91, 34.82], [-5.98, -3.84, 34.82], [-3.59, -5.34, 34.17], [-5.52, -1.41, 34.17], [-4.56, -3.38, 33.21], [-4.56, -6.37, 33.23], [-5.48, -5.29, 32.3], [-3.66, -1.48, 32.3], [-6.02, -2.93, 31.65], [-3.12, -3.84, 31.63], [-6.93, -4.87, 30.68], [-11.78, -4.9, 30.67], [-7.8, -2.96, 29.76], [-10.84, -3.79, 29.81], [-3.58, -2.31, 29.07], [-5.53, -4.45, 29.04], [-4.7, -6.31, 28.07], [-4.58, -3.34, 28.12], [-5.44, -2.15, 27.27], [-3.7, -4.43, 27.19]], "largest_force_eV_per_A": 0.02}, "notes_on_the_results": {"warnings": ["The joined cell has rearranged, moving an atom of O in TeO₂ by 1.6 Å, and another search could end elsewhere.", "The crystals have begun to react or mix, and the values include that. These atoms have lost at least half of their shortest bonds to their own crystal, and are bonded to the other: 1 O of TeO₂ (from Te to Lu)."]}, "run_times": ["structure search with the learned potential PET-MAD and D3 (264 atoms): 835 s on 16 vCPUs (AMD EPYC).", "r²SCAN+rVV10 potentials and edges of a bulk crystal in our DFT code (12 atoms): 5 s on 16 vCPUs (AMD EPYC).", "HSE06 band edges of a bulk crystal in our DFT code (12 atoms): 10 s on 16 vCPUs (AMD EPYC).", "r²SCAN+rVV10 potentials and edges of a bulk crystal in our DFT code (12 atoms): 6 s on 16 vCPUs (AMD EPYC).", "HSE06 band edges of a bulk crystal in our DFT code (12 atoms): 53 s on 16 vCPUs (AMD EPYC).", "r²SCAN+rVV10 relaxation of a slab in our DFT code, 3 runs (144 to 264 atoms): 847 to 16,208 s each on 16 vCPUs (Intel Xeon).", "r²SCAN+rVV10 single point of a slab in our DFT code (264 atoms): 12,031 s on 60 vCPUs (Intel Xeon).", "r²SCAN+rVV10 relaxation of a slab in our DFT code (120 atoms): 91 s on 16 vCPUs (AMD EPYC).", "r²SCAN+rVV10 single point of a slab in our DFT code (120 atoms): 116 s on 16 vCPUs (AMD EPYC).", "r²SCAN+rVV10 single point of a slab in our DFT code (144 atoms): 1,006 s on 16 vCPUs (Intel Xeon)."]}